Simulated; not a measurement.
{"material": "P2₁3 PtAl(100) on Cmce Ta₃I₇(001)", "family": "metals on semiconductors and insulators", "design": {"substrate": "Ta3I7", "film": "PtAl", "fit": 1}, "method": "One abrupt interface between two stoichiometric slabs in vacuum, at 0 K, with the film strained to the substrate. Indices are on the axes of each space group's standard setting. Each crystal was relaxed beforehand in r²SCAN+rVV10 in VASP. The learned potential PET-MAD ranked its faces and endings, and with D3 chose the arrangement, and but for magnetic metals and some other magnets set the film's thinning and inner displacements and each slab's far face, which DFT holds as they are. r²SCAN+rVV10 in our DFT code (PAW, 480 eV, dipole correction) relaxed up to 6 Å on each side of the interface, and the same atoms of each slab alone, for up to three pairs of endings. The values are those of the pair with the highest work of separation less the cost of its two cuts, which is the potential's less what the bare slabs gain in DFT. Band edges are those of the unstrained bulk crystals in HSE06, plus any spin–orbit shift from r²SCAN in VASP, lined up by the atoms' potentials in each slab's middle, and followed to the interface along any field there.", "check_against_measurements": {"summary": "The barriers were compared with published measurements on 249 pairs, whatever face was measured and with a pair's two barriers related by its measured gap, and were 0.45 eV off for electrons and 0.53 for holes (root mean square), with the largest misses on wide gaps. Their differences between two substrates under one metal beat predicting none, though for electrons only narrowly without the gaps of over 5 eV, but those between two metals on one substrate didn't: they were 0.44 eV off against 0.38, though 70% of those measured at 0.2 eV or more had the right sign. The works were compared with those of 62 pairs, mostly from liquid drops on ceramics or glass and then raised by 28% (the median by which the solid metals' calculated surface energies exceed their liquids' measured surface tensions), and were 0.76 J/m² too high on average, most of all on nitrides, SiC and diamond, and their differences were worse than predicting none (1.04 against 0.54 J/m²). The dipole is unchecked. Where two metals' barriers were calculated to differ by 0.65 eV or more, the measured difference was typically a third of that, so a ranking of metals is the calculation's, and may not hold in real contacts. The 25 electron barriers that were calculated at 0.6 eV or less, with 1.5 eV or more for holes, were 0.5 eV too low on average. About a fifth of the library was added after this comparison: most of its magnets, ordered alloys and semimetals, every crystal of over 24 atoms, and those with Pr, Nd or a noble gas. Eleven electron barriers with those metals, seven of them Cr's, were then 0.77 eV off, or 0.43 without Cr on BN, which was 2.2 eV too low. Three more were stopped unfinished.", "properties": {"electron barrier": {"bar": "missed, with an error in a change of substrate of 0.63 eV, against a bar of 0.40 and 1.31 for predicting no change", "least_change_taken_as_resolved": "0.65 eV"}, "hole barrier": {"bar": "missed, with an error in a change of substrate of 0.80 eV, against a bar of 0.40 and 1.71 for predicting no change", "least_change_taken_as_resolved": "0.8 eV"}}, "failed": {"a barrier's change between two metals on one substrate": "an error of 0.44 eV, against a bar of 0.40 and 0.38 for predicting no change", "work of separation": "an error in a change of 1.04 J/m², against a bar of 0.45 and 0.54 for predicting no change"}}, "known_limit": "Against measurements of liquid metals on crystals with a gap, this method's works of separation did worse than predicting no change. They are those of ideal, clean faces, and can be many times the measured ones, above all on diamond, SiC and nitrides.", "warnings": ["Only those faces of Ta₃I₇ that have small cells were tried, so it may have one of lower energy.", "Nothing tests how far the two crystals would react in time, or whether this interface could be grown. Other faces, endings or oxygen contents can give very different values."], "caution": "Some of these results are doubtful; see the notes after them.", "substrate": {"formula": "Ta3I7", "space_group": "Cmce", "lattice_lengths_A": [15.132, 14.595, 12.597], "face": "(001)", "cells_in_the_ending": 1, "outer_planes_before_relaxing": "I₂, I₂ at 0.3 Å, Ta₂ at 2.0 Å, Ta at 2.4 Å (the cut goes through a plane of I₅, and leaves it partly filled, with I₂)", "on_the_relaxed_bare_face": "each element's outermost atom lies at a depth of 0.0 Å for I and 2.0 Å for Ta", "hse06_gap_eV": 1.24, "r2scan_rvv10_gap_without_spin_orbit_coupling_eV": 0.93, "spin_orbit_coupling_included": true, "bare_ionisation_energy_eV": 5.57, "bare_electron_affinity_eV": 4.32}, "film": {"formula": "PtAl", "space_group": "P2_13", "lattice_lengths_A": [4.869, 4.869, 4.869], "face": "(100)", "cells_in_the_ending": 1, "outer_planes_before_relaxing": "PtAl, PtAl at 0.9 Å, PtAl at 2.4 Å", "on_the_relaxed_bare_face": "each element's outermost atom lies at a depth of 0.0 Å for Al and 0.0 Å for Pt", "note": "The lattice lengths are the unstrained crystal's, and the bare levels the strained film's.", "bare_work_function_eV": 4.6}, "fit": "9 cells of PtAl(100) on 2 of Ta₃I₇(001), with [001] along [010], in 220.8 Å² and 340 atoms; the film is strained by +3.6% and −0.1% in the plane and −1.3% along its normal", "values": {"electron_barrier_eV": 0.4, "hole_barrier_eV": 0.84, "work_of_separation_J_per_m2": 0.33, "shortest_distance_across_A": 2.81, "interface_dipole_eV": -0.13}, "standard_errors": {}, "definitions": {"electron_barrier_eV": "The substrate's conduction edge less the Fermi level.", "hole_barrier_eV": "The Fermi level less the substrate's valence edge.", "work_of_separation_J_per_m2": "The energy to part the interface into two relaxed slabs, with the film still strained.", "shortest_distance_across_A": "The shortest distance between an atom of the substrate and one of the film.", "interface_dipole_eV": "How far joining raises the film's levels against the substrate's, from where a common vacuum level puts them."}, "search": ["the learned potential PET-MAD, with D3's dispersion, relaxed 32 placings, and has a work of separation of 0.45 J/m² for this one", "Ta₃I₇ ends, before relaxing and in one cell of its face, in I₂, I₂ at 0.3 Å, Ta₂ at 2.0 Å, Ta at 2.4 Å (the cut goes through a plane of I₅, and leaves it partly filled, with I₂)", "PtAl ends, before relaxing and in one cell of its face, in PtAl, PtAl at 0.9 Å, PtAl at 2.4 Å", "PtAl is chiral, and the search may have laid it in either hand"], "other_endings": [], "bonding": "shortest distance across 2.81 Å (Al–I, the film's atom first); contacts within 1.17 times their covalent radii and 0.7 Å of both atoms' shortest: Al–I 0.9 per nm² at 2.81–2.86 Å, Pt–I 2.3 per nm² at 2.81–2.98 Å", "structure": {"cell_A": [[-10.132, 10.505, 0.0], [-10.891, -10.505, 0.0], [0.0, 0.0, 51.84]], "symbols": "I I I I Ta Ta Ta I I I I I I Ta Ta Ta I I I I I I I I Ta Ta Ta I I I I I I Ta Ta Ta I I I I I I I I Ta Ta Ta I I I I I I Ta Ta Ta I I I I I I I I Ta Ta Ta I I I I I I Ta Ta Ta I I I I I I I I Ta Ta Ta I I I I I I Ta Ta Ta I I I I I I I I Ta Ta Ta I I I I I I Ta Ta Ta I I I I I I I I Ta Ta Ta I I I I I I Ta Ta Ta I I I I I I I I Ta Ta Ta I I I I I I Ta Ta Ta I I I I Pt Al Al Pt Pt Al Al Pt Pt Al Al Pt Pt Al Al Pt Pt Al Al Pt Pt Al Al Pt Pt Al Al Pt Pt Al Al Pt Pt Al Al Pt Pt Al Al Pt Pt Al Al Pt Pt Al Al Pt Pt Al Al Pt Pt Al Al Pt Pt Al Al Pt Pt Al Al Pt Pt Al Al Pt Pt Al Al Pt Pt Al Al Pt Pt Al Al Pt Pt Al Al Pt Pt Al Al Pt Pt Al Al Pt Pt Al Al Pt Pt Al Al Pt Pt Al Al Pt Pt Al Al Pt Pt Al Al Pt Pt Al Al Pt Pt Al Al Pt Pt Al Al Pt Pt Al Al Pt Pt Al Al Pt Pt Al Al Pt Pt Al Al Pt Pt Al Al Pt Pt Al Al Pt Pt Al Al Pt Pt Al Al Pt Pt Al Al Pt Pt Al Al Pt Pt Al Al Pt Pt Al Al Pt Pt Al Al Pt Pt Al Al Pt", "substrate_atoms": 160, "positions_from_the_learned_potential_A": [[-19.55, -1.35, 6.71], [-11.78, -3.91, 6.9], [-10.06, 2.34, 7.04], [-12.85, -0.25, 7.04], [-11.08, -1.68, 8.71], [-8.94, 0.48, 8.8], [-1.07, 1.11, 9.15], [-9.12, 6.82, 9.9], [-17.33, -1.05, 9.81], [-13.31, -2.69, 10.06], [-7.66, 2.67, 10.0], [-11.87, -6.8, 10.25], [-3.66, 1.13, 10.27], [-9.07, 9.4, 10.99], [-9.95, 1.66, 11.4], [-12.19, -0.51, 11.4], [-6.44, 6.67, 13.02], [-10.87, -2.3, 13.1], [-8.2, 0.28, 13.1], [-9.22, 4.11, 13.22], [-14.66, -1.14, 13.22], [-5.43, 2.95, 13.34], [-13.64, -4.98, 13.34], [-1.37, 1.42, 13.42], [-15.39, -3.61, 15.05], [-6.73, 4.75, 15.05], [-4.0, 4.15, 15.45], [-16.93, -1.55, 16.19], [-8.73, 6.36, 16.19], [-13.16, -2.55, 16.37], [-7.87, 2.55, 16.37], [-4.09, 1.55, 16.55], [-12.3, -6.36, 16.55], [-17.02, -4.15, 17.29], [-5.63, 3.61, 17.69], [-14.29, -4.75, 17.69], [-19.65, -1.42, 19.32], [-15.6, -2.95, 19.4], [-7.38, 4.98, 19.4], [-11.8, -4.11, 19.52], [-6.36, 1.14, 19.52], [-10.15, 2.3, 19.64], [-12.82, -0.28, 19.64], [-3.7, 3.83, 19.72], [-11.08, -1.64, 21.34], [-8.85, 0.51, 21.34], [-1.06, 1.1, 21.75], [-9.15, 6.81, 22.49], [-17.36, -1.11, 22.49], [-13.31, -2.7, 22.67], [-7.71, 2.7, 22.67], [-11.87, -6.81, 22.84], [-3.66, 1.11, 22.84], [-19.96, -1.1, 23.59], [-9.95, 1.64, 23.99], [-12.18, -0.51, 23.99], [-6.44, 6.67, 25.62], [-10.87, -2.3, 25.7], [-8.2, 0.28, 25.7], [-9.22, 4.11, 25.82], [-14.66, -1.14, 25.82], [-5.43, 2.95, 25.94], [-13.64, -4.98, 25.94], [-1.37, 1.42, 26.02], [-15.38, -3.59, 27.63], [-6.76, 4.76, 27.63], [-4.04, 4.13, 28.06], [-16.9, -1.52, 28.8], [-8.73, 6.43, 28.79], [-13.07, -2.6, 29.02], [-7.94, 2.58, 28.97], [-4.17, 1.53, 29.23], [-12.3, -6.38, 29.25], [-17.02, -4.15, 29.85], [-5.71, 3.63, 30.27], [-14.4, -4.78, 30.19], [-15.44, -2.89, 31.99], [-7.46, 5.01, 32.03], [-6.76, 1.14, 32.21], [-14.56, -6.66, 32.29], [-9.03, -1.35, 6.71], [-11.4, 6.6, 6.9], [-10.44, -8.16, 7.04], [-2.34, -0.25, 7.04], [-10.7, 8.82, 8.71], [-19.45, 0.48, 8.8], [-11.59, 1.11, 9.15], [-9.5, -3.69, 9.9], [-6.82, -1.05, 9.81], [-2.8, -2.69, 10.06], [-18.18, 2.67, 10.0], [-11.49, 3.7, 10.25], [-14.17, 1.13, 10.27], [-9.45, -1.11, 10.99], [-10.33, -8.85, 11.4], [-1.67, -0.51, 11.4], [-6.82, -3.83, 13.02], [-10.49, 8.2, 13.1], [-18.71, 0.28, 13.1], [-9.6, -6.4, 13.22], [-4.15, -1.14, 13.22], [-15.94, 2.95, 13.34], [-13.26, 5.53, 13.34], [-11.88, 1.42, 13.42], [-4.88, -3.61, 15.05], [-7.11, -5.76, 15.05], [-14.51, 4.15, 15.45], [-6.42, -1.55, 16.19], [-9.11, -4.14, 16.19], [-2.65, -2.55, 16.37], [-8.25, -7.95, 16.37], [-14.6, 1.55, 16.55], [-11.92, 4.14, 16.55], [-6.51, -4.15, 17.29], [-16.14, 3.61, 17.69], [-13.91, 5.76, 17.69], [-9.14, -1.42, 19.32], [-5.09, -2.95, 19.4], [-7.76, -5.53, 19.4], [-11.42, 6.4, 19.52], [-16.87, 1.14, 19.52], [-10.53, -8.2, 19.64], [-2.31, -0.28, 19.64], [-14.21, 3.83, 19.72], [-10.7, 8.86, 21.34], [-19.36, 0.51, 21.34], [-11.58, 1.1, 21.75], [-9.53, -3.7, 22.49], [-6.85, -1.11, 22.49], [-2.8, -2.7, 22.67], [-8.09, -7.8, 22.67], [-11.49, 3.7, 22.84], [-14.17, 1.11, 22.84], [-9.45, -1.1, 23.59], [-10.33, -8.86, 23.99], [-1.66, -0.51, 23.99], [-6.82, -3.83, 25.62], [-10.49, 8.2, 25.7], [-18.71, 0.28, 25.7], [-9.6, -6.4, 25.82], [-4.15, -1.14, 25.82], [-15.94, 2.95, 25.94], [-13.26, 5.53, 25.94], [-11.88, 1.42, 26.02], [-4.88, -3.57, 27.62], [-7.09, -5.78, 27.67], [-14.48, 4.16, 28.03], [-6.47, -1.56, 28.81], [-9.11, -4.21, 28.87], [-2.6, -2.47, 29.01], [-18.27, 2.47, 29.06], [-14.45, 1.56, 29.12], [-11.81, 4.29, 29.1], [-6.46, -4.2, 29.87], [-16.0, 3.61, 30.28], [-13.94, 5.8, 30.14], [-4.93, -2.85, 32.02], [-7.74, -5.68, 32.04], [-16.3, 1.07, 32.33], [-13.78, 3.88, 32.12], [-15.22, 5.41, 45.08], [-12.87, 6.5, 45.13], [-13.52, 3.69, 44.4], [-4.33, -2.18, 44.33], [-15.73, 3.68, 42.76], [-14.55, 6.14, 42.81], [-7.3, -5.06, 41.93], [-12.89, 4.35, 41.91], [-15.26, 5.44, 40.43], [-12.81, 6.54, 40.43], [-13.57, 3.67, 39.53], [-4.35, -2.22, 39.53], [-15.75, 3.68, 38.07], [-14.56, 6.11, 38.06], [-7.3, -5.05, 37.15], [-12.9, 4.37, 37.18], [-15.25, 5.46, 35.71], [-12.81, 6.58, 35.57], [-13.68, 3.61, 34.87], [-4.44, -2.23, 34.82], [-8.46, -1.6, 45.08], [-6.11, -0.5, 45.13], [-6.77, -3.31, 44.4], [-7.71, 1.32, 44.33], [-8.98, -3.33, 42.76], [-7.79, -0.87, 42.81], [-10.68, -1.56, 41.93], [-6.14, -2.66, 41.91], [-8.51, -1.57, 40.43], [-6.06, -0.47, 40.43], [-6.83, -3.33, 39.54], [-7.73, 1.28, 39.52], [-9.01, -3.31, 38.04], [-7.82, -0.89, 38.03], [-10.66, -1.54, 37.12], [-6.13, -2.62, 37.2], [-8.48, -1.55, 35.62], [-6.07, -0.44, 35.57], [-6.87, -3.38, 34.88], [-7.79, 1.32, 34.74], [-11.84, 1.91, 45.08], [-9.49, 3.0, 45.13], [-10.15, 0.19, 44.4], [-11.09, 4.82, 44.33], [-12.36, 0.17, 42.76], [-11.17, 2.64, 42.81], [-14.05, 1.94, 41.93], [-9.51, 0.84, 41.91], [-11.88, 1.93, 40.43], [-9.44, 3.04, 40.43], [-10.18, 0.19, 39.51], [-11.11, 4.77, 39.52], [-12.36, 0.17, 38.03], [-11.18, 2.6, 38.02], [-14.04, 1.93, 37.12], [-9.46, 0.88, 37.12], [-11.85, 1.99, 35.61], [-9.43, 3.07, 35.55], [-10.24, 0.13, 34.78], [-11.14, 4.83, 34.89], [-11.58, 8.91, 45.08], [-20.13, -0.5, 45.13], [-9.89, 7.19, 44.4], [-11.6, -9.19, 44.33], [-12.1, 7.18, 42.76], [-10.92, 9.64, 42.81], [-3.67, -1.56, 41.93], [-9.26, 7.85, 41.91], [-11.63, 8.94, 40.43], [-20.07, -0.47, 40.43], [-9.95, 7.17, 39.54], [-11.61, -9.23, 39.53], [-12.13, 7.19, 38.04], [-10.95, 9.61, 38.03], [-3.66, -1.56, 37.12], [-9.28, 7.87, 37.21], [-11.6, 8.98, 35.62], [-20.07, -0.45, 35.53], [-9.98, 7.13, 34.84], [-11.68, -9.2, 34.87], [-4.83, 1.91, 45.08], [-13.37, -7.51, 45.13], [-3.14, 0.19, 44.4], [-14.97, -5.68, 44.33], [-5.35, 0.17, 42.76], [-4.16, 2.64, 42.81], [-7.04, 1.94, 41.93], [-2.51, 0.84, 41.91], [-4.88, 1.93, 40.43], [-13.32, -7.47, 40.43], [-3.2, 0.17, 39.54], [-14.98, -5.73, 39.52], [-5.38, 0.17, 38.04], [-4.18, 2.61, 38.05], [-7.04, 1.95, 37.11], [-2.52, 0.86, 37.2], [-4.85, 1.96, 35.68], [-13.29, -7.44, 35.6], [-3.25, 0.11, 34.84], [-15.07, -5.76, 34.85], [-8.21, 5.41, 45.08], [-16.75, -4.01, 45.13], [-6.52, 3.69, 44.4], [-18.35, -2.18, 44.33], [-8.72, 3.68, 42.76], [-7.54, 6.14, 42.81], [-10.42, 5.45, 41.93], [-5.88, 4.35, 41.91], [-8.25, 5.44, 40.43], [-16.7, -3.97, 40.43], [-6.57, 3.67, 39.53], [-18.37, -2.22, 39.53], [-8.75, 3.68, 38.04], [-7.56, 6.11, 38.05], [-10.4, 5.46, 37.15], [-5.88, 4.37, 37.18], [-8.22, 5.47, 35.66], [-16.68, -3.94, 35.6], [-6.61, 3.66, 34.82], [-18.43, -2.23, 34.86], [-18.85, 1.91, 45.08], [-16.5, 3.0, 45.13], [-17.15, 0.19, 44.4], [-7.96, -5.68, 44.33], [-19.36, 0.17, 42.76], [-18.18, 2.64, 42.81], [-10.93, -8.56, 41.93], [-16.52, 0.84, 41.91], [-18.89, 1.93, 40.43], [-16.44, 3.04, 40.43], [-17.21, 0.17, 39.52], [-7.99, -5.73, 39.53], [-19.39, 0.17, 38.03], [-18.2, 2.6, 38.04], [-10.92, -8.56, 37.14], [-16.56, 0.85, 37.14], [-18.88, 1.95, 35.65], [-16.46, 3.07, 35.63], [-17.31, 0.09, 34.74], [-8.03, -5.71, 34.82], [-12.09, -5.1, 45.08], [-9.74, -4.01, 45.13], [-10.4, -6.81, 44.4], [-11.34, -2.18, 44.33], [-12.61, -6.83, 42.76], [-11.42, -4.37, 42.81], [-14.31, -5.06, 41.93], [-9.77, -6.16, 41.91], [-12.14, -5.07, 40.43], [-9.69, -3.97, 40.43], [-10.45, -6.82, 39.52], [-11.36, -2.22, 39.52], [-12.62, -6.82, 38.04], [-11.45, -4.39, 38.03], [-14.29, -5.04, 37.13], [-9.75, -6.13, 37.17], [-12.11, -5.03, 35.61], [-9.7, -3.93, 35.55], [-10.5, -6.89, 34.83], [-11.43, -2.18, 34.86], [-15.47, -1.6, 45.08], [-13.12, -0.5, 45.13], [-13.78, -3.31, 44.4], [-14.72, 1.32, 44.33], [-15.99, -3.33, 42.76], [-14.8, -0.87, 42.81], [-17.68, -1.56, 41.93], [-13.14, -2.66, 41.91], [-15.51, -1.57, 40.43], [-13.07, -0.47, 40.43], [-13.83, -3.32, 39.53], [-14.75, 1.26, 39.51], [-16.01, -3.31, 38.06], [-14.83, -0.89, 38.03], [-17.68, -1.55, 37.13], [-13.16, -2.63, 37.18], [-15.5, -1.55, 35.65], [-13.08, -0.4, 35.54], [-13.89, -3.38, 34.81], [-14.83, 1.3, 34.85]], "relaxed_positions_A": [[-19.55, -1.35, 6.71], [-11.78, -3.91, 6.9], [-10.06, 2.34, 7.04], [-12.85, -0.25, 7.04], [-11.08, -1.68, 8.71], [-8.94, 0.48, 8.8], [-1.07, 1.11, 9.15], [-9.12, 6.82, 9.9], [-17.33, -1.05, 9.81], [-13.31, -2.69, 10.06], [-7.66, 2.67, 10.0], [-11.87, -6.8, 10.25], [-3.66, 1.13, 10.27], [-9.07, 9.4, 10.99], [-9.95, 1.66, 11.4], [-12.19, -0.51, 11.4], [-6.44, 6.67, 13.02], [-10.87, -2.3, 13.1], [-8.2, 0.28, 13.1], [-9.22, 4.11, 13.22], [-14.66, -1.14, 13.22], [-5.43, 2.95, 13.34], [-13.64, -4.98, 13.34], [-1.37, 1.42, 13.42], [-15.39, -3.61, 15.05], [-6.73, 4.75, 15.05], [-4.0, 4.15, 15.45], [-16.93, -1.55, 16.19], [-8.73, 6.36, 16.19], [-13.16, -2.55, 16.37], [-7.87, 2.55, 16.37], [-4.09, 1.55, 16.55], [-12.3, -6.36, 16.55], [-17.02, -4.15, 17.29], [-5.63, 3.61, 17.69], [-14.29, -4.75, 17.69], [-19.65, -1.42, 19.32], [-15.6, -2.95, 19.4], [-7.38, 4.98, 19.4], [-11.8, -4.11, 19.52], [-6.36, 1.14, 19.52], [-10.15, 2.3, 19.64], [-12.82, -0.28, 19.64], [-3.7, 3.83, 19.72], [-11.08, -1.64, 21.34], [-8.85, 0.51, 21.34], [-1.06, 1.1, 21.75], [-9.15, 6.81, 22.49], [-17.36, -1.11, 22.49], [-13.31, -2.7, 22.67], [-7.71, 2.7, 22.67], [-11.87, -6.81, 22.84], [-3.66, 1.11, 22.84], [-19.96, -1.1, 23.59], [-9.95, 1.64, 23.99], [-12.18, -0.51, 23.99], [-6.44, 6.67, 25.62], [-10.87, -2.3, 25.7], [-8.2, 0.28, 25.7], [-9.22, 4.11, 25.82], [-14.66, -1.14, 25.82], [-5.43, 2.95, 25.94], [-13.64, -4.98, 25.94], [-1.37, 1.42, 26.02], [-15.39, -3.6, 27.63], [-6.77, 4.76, 27.62], [-4.05, 4.14, 28.05], [-16.89, -1.52, 28.81], [-8.75, 6.44, 28.76], [-13.09, -2.6, 29.04], [-7.95, 2.59, 28.95], [-4.17, 1.54, 29.2], [-12.31, -6.38, 29.23], [-17.02, -4.16, 29.82], [-5.72, 3.63, 30.27], [-14.4, -4.78, 30.21], [-15.47, -2.92, 31.99], [-7.47, 5.01, 31.99], [-6.77, 1.18, 32.12], [-14.58, -6.68, 32.28], [-9.03, -1.35, 6.71], [-11.4, 6.6, 6.9], [-10.44, -8.16, 7.04], [-2.34, -0.25, 7.04], [-10.7, 8.82, 8.71], [-19.45, 0.48, 8.8], [-11.59, 1.11, 9.15], [-9.5, -3.69, 9.9], [-6.82, -1.05, 9.81], [-2.8, -2.69, 10.06], [-18.18, 2.67, 10.0], [-11.49, 3.7, 10.25], [-14.17, 1.13, 10.27], [-9.45, -1.11, 10.99], [-10.33, -8.85, 11.4], [-1.67, -0.51, 11.4], [-6.82, -3.83, 13.02], [-10.49, 8.2, 13.1], [-18.71, 0.28, 13.1], [-9.6, -6.4, 13.22], [-4.15, -1.14, 13.22], [-15.94, 2.95, 13.34], [-13.26, 5.53, 13.34], [-11.88, 1.42, 13.42], [-4.88, -3.61, 15.05], [-7.11, -5.76, 15.05], [-14.51, 4.15, 15.45], [-6.42, -1.55, 16.19], [-9.11, -4.14, 16.19], [-2.65, -2.55, 16.37], [-8.25, -7.95, 16.37], [-14.6, 1.55, 16.55], [-11.92, 4.14, 16.55], [-6.51, -4.15, 17.29], [-16.14, 3.61, 17.69], [-13.91, 5.76, 17.69], [-9.14, -1.42, 19.32], [-5.09, -2.95, 19.4], [-7.76, -5.53, 19.4], [-11.42, 6.4, 19.52], [-16.87, 1.14, 19.52], [-10.53, -8.2, 19.64], [-2.31, -0.28, 19.64], [-14.21, 3.83, 19.72], [-10.7, 8.86, 21.34], [-19.36, 0.51, 21.34], [-11.58, 1.1, 21.75], [-9.53, -3.7, 22.49], [-6.85, -1.11, 22.49], [-2.8, -2.7, 22.67], [-8.09, -7.8, 22.67], [-11.49, 3.7, 22.84], [-14.17, 1.11, 22.84], [-9.45, -1.1, 23.59], [-10.33, -8.86, 23.99], [-1.66, -0.51, 23.99], [-6.82, -3.83, 25.62], [-10.49, 8.2, 25.7], [-18.71, 0.28, 25.7], [-9.6, -6.4, 25.82], [-4.15, -1.14, 25.82], [-15.94, 2.95, 25.94], [-13.26, 5.53, 25.94], [-11.88, 1.42, 26.02], [-4.88, -3.58, 27.63], [-7.11, -5.78, 27.65], [-14.5, 4.18, 28.02], [-6.45, -1.56, 28.83], [-9.12, -4.21, 28.84], [-2.59, -2.48, 29.01], [-18.26, 2.47, 29.06], [-14.45, 1.57, 29.09], [-11.82, 4.28, 29.09], [-6.45, -4.23, 29.83], [-16.0, 3.6, 30.31], [-13.92, 5.8, 30.19], [-4.92, -2.85, 32.01], [-7.74, -5.65, 32.01], [-16.32, 1.09, 32.29], [-13.78, 3.82, 32.12], [-15.21, 5.42, 45.1], [-12.86, 6.51, 45.15], [-13.51, 3.71, 44.42], [-4.33, -2.17, 44.35], [-15.72, 3.69, 42.78], [-14.54, 6.15, 42.83], [-7.29, -5.04, 41.94], [-12.88, 4.36, 41.93], [-15.25, 5.45, 40.45], [-12.8, 6.55, 40.45], [-13.57, 3.67, 39.56], [-4.35, -2.2, 39.57], [-15.75, 3.67, 38.07], [-14.55, 6.12, 38.08], [-7.29, -5.05, 37.19], [-12.89, 4.37, 37.22], [-15.25, 5.46, 35.75], [-12.83, 6.59, 35.59], [-13.68, 3.62, 34.92], [-4.43, -2.21, 34.86], [-8.45, -1.58, 45.1], [-6.1, -0.49, 45.15], [-6.76, -3.3, 44.42], [-7.7, 1.33, 44.35], [-8.97, -3.31, 42.78], [-7.78, -0.85, 42.83], [-10.67, -1.54, 41.94], [-6.13, -2.64, 41.93], [-8.5, -1.55, 40.45], [-6.05, -0.45, 40.45], [-6.82, -3.32, 39.56], [-7.73, 1.29, 39.56], [-9.0, -3.31, 38.05], [-7.8, -0.89, 38.05], [-10.65, -1.52, 37.17], [-6.12, -2.62, 37.22], [-8.48, -1.54, 35.66], [-6.08, -0.42, 35.58], [-6.88, -3.37, 34.92], [-7.75, 1.35, 34.76], [-11.83, 1.92, 45.1], [-9.48, 3.01, 45.15], [-10.14, 0.21, 44.42], [-11.08, 4.83, 44.35], [-12.35, 0.19, 42.78], [-11.16, 2.65, 42.83], [-14.04, 1.96, 41.94], [-9.5, 0.86, 41.93], [-11.88, 1.95, 40.45], [-9.43, 3.05, 40.45], [-10.18, 0.2, 39.53], [-11.11, 4.79, 39.57], [-12.37, 0.18, 38.04], [-11.18, 2.6, 38.04], [-14.04, 1.94, 37.15], [-9.46, 0.89, 37.15], [-11.84, 1.98, 35.65], [-9.43, 3.07, 35.55], [-10.24, 0.13, 34.82], [-11.14, 4.83, 34.92], [-11.58, 8.92, 45.1], [-20.12, -0.49, 45.15], [-9.88, 7.21, 44.42], [-11.59, -9.17, 44.35], [-12.09, 7.19, 42.78], [-10.91, 9.65, 42.83], [-3.66, -1.54, 41.94], [-9.25, 7.86, 41.93], [-11.62, 8.95, 40.45], [-20.07, -0.45, 40.45], [-9.94, 7.18, 39.57], [-11.61, -9.21, 39.57], [-12.12, 7.19, 38.05], [-10.93, 9.62, 38.05], [-3.66, -1.55, 37.16], [-9.27, 7.87, 37.22], [-11.6, 8.97, 35.67], [-20.08, -0.42, 35.57], [-10.01, 7.12, 34.88], [-11.66, -9.18, 34.91], [-4.82, 1.92, 45.1], [-13.36, -7.49, 45.15], [-3.13, 0.21, 44.42], [-14.96, -5.67, 44.35], [-5.34, 0.19, 42.78], [-4.15, 2.65, 42.83], [-7.04, 1.96, 41.94], [-2.5, 0.86, 41.93], [-4.87, 1.95, 40.45], [-13.31, -7.46, 40.45], [-3.19, 0.18, 39.56], [-14.99, -5.71, 39.56], [-5.38, 0.18, 38.05], [-4.17, 2.61, 38.08], [-7.04, 1.95, 37.14], [-2.51, 0.86, 37.22], [-4.83, 1.95, 35.73], [-13.3, -7.43, 35.63], [-3.26, 0.11, 34.88], [-15.05, -5.74, 34.89], [-8.2, 5.42, 45.1], [-16.74, -3.99, 45.15], [-6.51, 3.71, 44.42], [-18.34, -2.17, 44.35], [-8.72, 3.69, 42.78], [-7.53, 6.15, 42.83], [-10.41, 5.46, 41.94], [-5.87, 4.36, 41.93], [-8.24, 5.45, 40.45], [-16.69, -3.95, 40.45], [-6.56, 3.68, 39.55], [-18.37, -2.21, 39.57], [-8.74, 3.68, 38.04], [-7.55, 6.12, 38.06], [-10.4, 5.46, 37.19], [-5.87, 4.38, 37.21], [-8.22, 5.46, 35.69], [-16.69, -3.92, 35.6], [-6.6, 3.65, 34.88], [-18.42, -2.21, 34.92], [-18.84, 1.92, 45.1], [-16.49, 3.01, 45.15], [-17.14, 0.21, 44.42], [-7.96, -5.67, 44.35], [-19.35, 0.19, 42.78], [-18.17, 2.65, 42.83], [-10.92, -8.55, 41.94], [-16.51, 0.86, 41.93], [-18.88, 1.95, 40.45], [-16.43, 3.05, 40.45], [-17.2, 0.19, 39.55], [-7.99, -5.71, 39.57], [-19.39, 0.18, 38.05], [-18.19, 2.61, 38.06], [-10.91, -8.54, 37.18], [-16.54, 0.86, 37.17], [-18.88, 1.95, 35.69], [-16.47, 3.1, 35.63], [-17.31, 0.11, 34.79], [-8.03, -5.69, 34.85], [-12.08, -5.08, 45.1], [-9.73, -3.99, 45.15], [-10.39, -6.8, 44.42], [-11.33, -2.17, 44.35], [-12.6, -6.81, 42.78], [-11.41, -4.35, 42.83], [-14.3, -5.04, 41.94], [-9.76, -6.14, 41.93], [-12.13, -5.06, 40.45], [-9.68, -3.95, 40.45], [-10.44, -6.81, 39.55], [-11.36, -2.2, 39.56], [-12.62, -6.81, 38.05], [-11.43, -4.38, 38.04], [-14.28, -5.03, 37.17], [-9.75, -6.12, 37.19], [-12.11, -5.04, 35.66], [-9.71, -3.92, 35.56], [-10.5, -6.88, 34.86], [-11.41, -2.17, 34.9], [-15.46, -1.58, 45.1], [-13.11, -0.49, 45.15], [-13.77, -3.3, 44.42], [-14.71, 1.33, 44.35], [-15.98, -3.31, 42.78], [-14.79, -0.85, 42.83], [-17.67, -1.54, 41.94], [-13.13, -2.64, 41.93], [-15.51, -1.55, 40.45], [-13.06, -0.45, 40.45], [-13.82, -3.32, 39.56], [-14.75, 1.28, 39.56], [-16.01, -3.31, 38.06], [-14.82, -0.88, 38.05], [-17.67, -1.53, 37.18], [-13.15, -2.62, 37.21], [-15.51, -1.54, 35.69], [-13.09, -0.39, 35.57], [-13.9, -3.38, 34.89], [-14.84, 1.31, 34.87]], "largest_force_eV_per_A": 0.072}, "notes_on_the_results": {"warnings": ["Ta₃I₇'s bare levels, and so the dipole, are those of its partly filled plane, and may be far from a real surface's. So may the line-up, where the crystals hardly bond."]}, "run_times": ["structure search with the learned potential PET-MAD and D3 (340 atoms): 814 s on 16 vCPUs (AMD EPYC).", "r²SCAN+rVV10 potentials and edges of a bulk crystal in our DFT code (40 atoms): 30 s on 16 vCPUs (Intel Xeon).", "HSE06 band edges of a bulk crystal in our DFT code (40 atoms): 36 s on 60 vCPUs (AMD EPYC).", "r²SCAN+rVV10 relaxation of a slab in our DFT code (340 atoms): 1,455 s on 60 vCPUs (Intel Xeon).", "r²SCAN+rVV10 single point of a slab in our DFT code (340 atoms): 855 s on 60 vCPUs (Intel Xeon).", "r²SCAN+rVV10 relaxation of a slab in our DFT code, 2 runs (160 to 180 atoms): 235 to 655 s each on 16 vCPUs (AMD EPYC).", "r²SCAN+rVV10 single point of a slab in our DFT code, 2 runs (160 to 180 atoms): 168 to 297 s each on 16 vCPUs (AMD EPYC)."]}